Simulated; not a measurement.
{"series": "Covers on the 1.05 nm (110) film of RuAl (CsCl type)", "what_changes": "the element on its upper face, at 7.9 atoms per nm²", "about": "These values are gathered from the members' own records, and the series may have further members that aren't given here. A pair of members is compared in the methods that have both. The methods disagree on it if two put it in opposite orders, each by more than any stated margin, and it's otherwise too close to tell if one is within that margin. Signs are counted likewise. A percentage is null where the mean size is within the margin. Agreement between methods doesn't show that they're right.", "quantities": [{"quantity": "the change in the ballistic conductance along [001], in % of the bare film's", "methods_and_checks": ["Plane-wave DFT in VASP, for perfect, free-standing cuts through the crystal, relaxed in r²SCAN, and scaled to each other method's lattice. The cover has one atom in each repeat of the bare film, or 7.9 per nm². It's perfectly ordered, so it changes the bands but scatters nothing. Its atoms lie 3.0 Å apart, in rows that are 4.2 Å apart and run at 0° to [001] and 90° to [1-10]. Sizes are nominal. The ballistic conductance counts the open channels at 300 K, and isn't a resistivity. It hasn't been checked against measurements."], "members": [{"member": "Cl", "note": "It has moments in r²SCAN, unlike the bulk in these runs. r²SCAN tends to overestimate a metal's moments, so they may be too large or spurious. The methods differ by over half on the largest moment, which is part of their spread. Cl atoms this close in their rows probably repel one another, so they bind more weakly than in a sparser cover, and their overlap may be much of the change in conductance.", "r²SCAN": -2.0, "PBEsol": 1.0, "RPBE": 2.0}, {"member": "F", "note": "It has moments in r²SCAN, unlike the bulk in these runs. r²SCAN tends to overestimate a metal's moments, so they may be too large or spurious. The methods differ by over half on the largest moment, which is part of their spread.", "r²SCAN": -6.0, "PBEsol": -8.0, "RPBE": -7.0}, {"member": "H", "note": "It has moments in r²SCAN, unlike the bulk in these runs. r²SCAN tends to overestimate a metal's moments, so they may be too large or spurious. The methods differ by over half on the largest moment, which is part of their spread.", "r²SCAN": -12.0, "PBEsol": -16.0, "RPBE": -13.0}, {"member": "N", "note": "It has moments in r²SCAN, unlike the bulk in these runs. r²SCAN tends to overestimate a metal's moments, so they may be too large or spurious. The methods differ by over half on the largest moment, which is part of their spread.", "r²SCAN": -22.0, "PBEsol": -23.0, "RPBE": -22.0}, {"member": "O", "note": "It has moments in r²SCAN, unlike the bulk in these runs. r²SCAN tends to overestimate a metal's moments, so they may be too large or spurious. The methods differ by over half on the largest moment, which is part of their spread.", "r²SCAN": -10.0, "PBEsol": 3.0, "RPBE": 1.0}], "agreement": {"margin": 3.0, "all methods": {"on_each_member's_sign": {"agree": 3, "disagree": 0, "too_close_to_tell": 2}, "on_each_pair's_order": {"agree": 7, "disagree": 1, "too_close_to_tell": 2}}, "PBEsol against r²SCAN": {"on_each_member's_sign": {"agree": 3, "disagree": 0, "too_close_to_tell": 2}, "on_each_pair's_order": {"agree": 7, "disagree": 1, "too_close_to_tell": 2}, "mean_difference": 1.8, "mean_absolute_difference_as_percent_of_the_mean_size": 44.2, "mean_absolute_difference_in_changes_between_members_as_percent_of_their_mean_size": 84.8}, "RPBE against r²SCAN": {"on_each_member's_sign": {"agree": 3, "disagree": 0, "too_close_to_tell": 2}, "on_each_pair's_order": {"agree": 7, "disagree": 1, "too_close_to_tell": 2}, "mean_difference": 2.6, "mean_absolute_difference_as_percent_of_the_mean_size": 32.7, "mean_absolute_difference_in_changes_between_members_as_percent_of_their_mean_size": 63.0}}}, {"quantity": "the change in the ballistic conductance along [1-10], in % of the bare film's", "methods_and_checks": ["Plane-wave DFT in VASP, for perfect, free-standing cuts through the crystal, relaxed in r²SCAN, and scaled to each other method's lattice. The cover has one atom in each repeat of the bare film, or 7.9 per nm². It's perfectly ordered, so it changes the bands but scatters nothing. Its atoms lie 3.0 Å apart, in rows that are 4.2 Å apart and run at 0° to [001] and 90° to [1-10]. Sizes are nominal. The ballistic conductance counts the open channels at 300 K, and isn't a resistivity. It hasn't been checked against measurements."], "members": [{"member": "Cl", "note": "It has moments in r²SCAN, unlike the bulk in these runs. r²SCAN tends to overestimate a metal's moments, so they may be too large or spurious. The methods differ by over half on the largest moment, which is part of their spread. Cl atoms this close in their rows probably repel one another, so they bind more weakly than in a sparser cover, and their overlap may be much of the change in conductance.", "r²SCAN": -18.0, "PBEsol": -16.0, "RPBE": -16.0}, {"member": "F", "note": "It has moments in r²SCAN, unlike the bulk in these runs. r²SCAN tends to overestimate a metal's moments, so they may be too large or spurious. The methods differ by over half on the largest moment, which is part of their spread.", "r²SCAN": -20.0, "PBEsol": -16.0, "RPBE": -18.0}, {"member": "H", "note": "It has moments in r²SCAN, unlike the bulk in these runs. r²SCAN tends to overestimate a metal's moments, so they may be too large or spurious. The methods differ by over half on the largest moment, which is part of their spread.", "r²SCAN": -20.0, "PBEsol": -22.0, "RPBE": -22.0}, {"member": "N", "note": "It has moments in r²SCAN, unlike the bulk in these runs. r²SCAN tends to overestimate a metal's moments, so they may be too large or spurious. The methods differ by over half on the largest moment, which is part of their spread.", "r²SCAN": -42.0, "PBEsol": -42.0, "RPBE": -41.0}, {"member": "O", "note": "It has moments in r²SCAN, unlike the bulk in these runs. r²SCAN tends to overestimate a metal's moments, so they may be too large or spurious. The methods differ by over half on the largest moment, which is part of their spread.", "r²SCAN": -22.0, "PBEsol": -14.0, "RPBE": -15.0}], "agreement": {"margin": 3.0, "all methods": {"on_each_member's_sign": {"agree": 5, "disagree": 0}, "on_each_pair's_order": {"agree": 4, "disagree": 0, "too_close_to_tell": 6}}, "PBEsol against r²SCAN": {"on_each_member's_sign": {"agree": 5, "disagree": 0}, "on_each_pair's_order": {"agree": 4, "disagree": 0, "too_close_to_tell": 6}, "mean_difference": 2.4, "mean_absolute_difference_as_percent_of_the_mean_size": 13.1, "mean_absolute_difference_in_changes_between_members_as_percent_of_their_mean_size": 48.0}, "RPBE against r²SCAN": {"on_each_member's_sign": {"agree": 5, "disagree": 0}, "on_each_pair's_order": {"agree": 4, "disagree": 0, "too_close_to_tell": 6}, "mean_difference": 2.0, "mean_absolute_difference_as_percent_of_the_mean_size": 11.5, "mean_absolute_difference_in_changes_between_members_as_percent_of_their_mean_size": 38.0}}}]}